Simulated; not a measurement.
{"formula": "Zn13Al16", "space_group": "I-43m", "property": "Bader charges", "method": {"name": "r²SCAN, with Bader's analysis of the density", "program": "our DFT code", "known_error": "In our tests on over 100 crystals, our DFT code's and VASP's mean charges of an element differed by 0.01 e in the median, and by about 0.3 e at most, in perchlorates, where our DFT code's match a calculation with all the electrons."}, "notes": ["Sites are numbered by element in the order of the structure's list, and are given only where an element's atoms differ by 0.05 e or more.", "A Bader charge is not an oxidation state: in a salt it's usually smaller, and in an alloy it also counts how the atoms share the space.", "Our own script averages the atoms' charges, and gives any maximum of the density on a bond between two like atoms of a non-metal or metalloid to those atoms.", "Electrons between the atoms, as in an electride, count as an atom's unless the density has a maximum there."], "structure": {"cell": {"a": 9.732}, "sites": [["Zn", "2a", 0, 0, 0], ["Zn", "24g", 0.1357, 0.1357, 0.445], ["Al", "8c", 0.1693, 0.1693, 0.1693], ["Al", "24g", 0.0981, 0.0981, 0.7089]], "relaxed_in": "r²SCAN", "starting_structure": "a guess, made by putting other elements into another crystal's structure, and relaxing or resizing it with learned potentials"}, "values": {"mean_charges_e": {"Zn": -0.46, "Al": 0.37}, "charges_of_unlike_sites_e": {"Zn1": -0.08, "Zn2": -0.49, "Al1": 0.52, "Al2": 0.33}, "mean_basin_volumes_Å3": {"Zn": 17.4, "Al": 14.7}}, "ground_state": {"method": "r²SCAN", "program": "our DFT code", "energy_above_hull_meV_per_atom": 96, "magnetic_order": "none"}, "run_times": {"this_property": ["Our DFT code, r²SCAN single point with Bader charges (29 atoms, 6×6×6 k-mesh): 14 s on 16 vCPUs (AMD EPYC)."]}}